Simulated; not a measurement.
{"material": "I4/mcm Ir₃Si(001) on Fd-3m Gd₂Ti₂O₇(100)", "family": "metals on semiconductors and insulators", "design": {"substrate": "Gd2Ti2O7", "film": "Ir3Si", "fit": 1}, "method": "Our DFT code. r²SCAN+rVV10 with PAW at 480 eV and a dipole correction, on two stoichiometric slabs that meet at one interface, in vacuum. A metal's slab is about 12 Å thick, and another's about 18 to 22 Å, or less in the densest crystals. The learned potential PET-MAD, with D3, thins the strained film, relaxes each slab's far face, and searches the placings of a few stored endings. It moves a magnetic metal, and some other magnets, only as a whole, and those thin as a usual metal does. For up to three pairs of endings, DFT then relaxes up to 6 Å on each side of the interface, with the rest of the film rigid, and the same atoms of each slab alone. The values are those of the pair with the highest work of separation less the cost of its two cuts, which is the potential's less what the bare slabs gain in DFT. Band edges are the unstrained bulk crystals' in HSE06, plus spin–orbit shifts from r²SCAN in VASP where an element is as heavy as Cu (in a magnet, only with Se, Br, Te or I). They are lined up by the atoms' potentials in each slab's middle, and followed to the interface along any field there. Where a metal's carriers enter r²SCAN's own bands, they are read just behind the relaxed atoms. The crystals were relaxed once beforehand in VASP's r²SCAN+rVV10, and PET-MAD ranked their faces.", "check_against_measurements": {"summary": "The barriers were compared with published measurements on 249 pairs, whatever face was measured and with a pair's two barriers related by its measured gap, and were 0.45 eV off for electrons and 0.53 for holes (root mean square), with the largest misses on wide gaps. Their differences between two substrates under one metal beat predicting none, though for electrons only narrowly without the gaps of over 5 eV, but those between two metals on one substrate didn't: they were 0.44 eV off against 0.38, though 70% of those measured at 0.2 eV or more had the right sign. The works were compared with those of 62 pairs, mostly from liquid drops on ceramics or glass and then raised by 28% (the median by which the solid metals' calculated surface energies exceed their liquids' measured surface tensions), and were 0.76 J/m² too high on average, most of all on nitrides, SiC and diamond, and their differences were worse than predicting none (1.04 against 0.54 J/m²). The dipole is unchecked. Where two metals' barriers were calculated to differ by 0.65 eV or more, the measured difference was typically a third of that, so a ranking of metals is the calculation's, and may not hold in real contacts. The 25 electron barriers that were calculated at 0.6 eV or less, with 1.5 eV or more for holes, were 0.5 eV too low on average. About a fifth of the library was added after this comparison: most of its magnets, ordered alloys and semimetals, every crystal of over 24 atoms, and those with Pr, Nd or a noble gas. Eleven electron barriers with those metals, seven of them Cr's, were then 0.77 eV off, or 0.43 without Cr on BN, which was 2.2 eV too low. Three more were stopped unfinished.", "properties": {"electron barrier": {"bar": "missed, with an error in a change of substrate of 0.63 eV, against a bar of 0.40 and 1.31 for predicting no change", "least_change_taken_as_resolved": "0.65 eV"}, "hole barrier": {"bar": "missed, with an error in a change of substrate of 0.80 eV, against a bar of 0.40 and 1.71 for predicting no change", "least_change_taken_as_resolved": "0.8 eV"}}, "failed": {"a barrier's change between two metals on one substrate": "an error of 0.44 eV, against a bar of 0.40 and 0.38 for predicting no change", "work of separation": "an error in a change of 1.04 J/m², against a bar of 0.45 and 0.54 for predicting no change"}}, "known_limit": "Against measurements of liquid metals on crystals with a gap, this method's works of separation did worse than predicting no change. They are those of ideal, clean faces, and can be many times the measured ones, above all on diamond, SiC and nitrides. Where our DFT code holds a lanthanide's 4f shell in the core, it uses pslibrary's PAW files with an added f projector. That projector was set by agreement with VASP, so a repeat in VASP isn't wholly independent.", "no_result": "The electrons did not reach self-consistency.", "run_times": ["structure search with the learned potential PET-MAD and D3 (136 atoms): 478 s on 16 vCPUs (AMD EPYC).", "r²SCAN+rVV10 potentials and edges of a bulk crystal in our DFT code (22 atoms): 9 s on 16 vCPUs (AMD EPYC).", "HSE06 band edges of a bulk crystal in our DFT code (22 atoms): 91 s on 60 vCPUs (AMD EPYC).", "r²SCAN+rVV10 relaxation of a slab in our DFT code, 2 runs (48 atoms): 33 to 69 s each on 16 vCPUs (AMD EPYC, Intel Xeon).", "r²SCAN+rVV10 relaxation of a slab in our DFT code, 4 runs (88 to 136 atoms): 137 to 2,423 s each on 16 vCPUs (AMD EPYC).", "r²SCAN+rVV10 single point of a slab in our DFT code, 2 runs (48 atoms): 57 to 222 s each on 16 vCPUs (AMD EPYC, Intel Xeon).", "r²SCAN+rVV10 single point of a slab in our DFT code, 2 runs (88 atoms): 527 to 949 s each on 16 vCPUs (AMD EPYC, Intel Xeon).", "r²SCAN+rVV10 single point of a slab in our DFT code (136 atoms): 2,431 s on 60 vCPUs (Intel Xeon)."]}